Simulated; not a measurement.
{"formula": "Ba6Pd5O15", "space_group": "C2", "property": "effective masses", "method": {"name": "r²SCAN without spin–orbit coupling or phonons, as the bare bands' conductivity masses, averaged over each edge's carriers at 300 K", "program": "The DFT code and BoltzTraP2 26.3.1"}, "notes": ["A carrier's mass is the harmonic mean over directions.", "The distance to the next band is the least at one k-point, among the states within 0.1 eV of the edge.", "A density-of-states mass gives the effective density of states at 300 K, and can lie under the conductivity mass where a band isn't parabolic.", "Values are capped at 50 mₑ. A heavier mass is only rough, and the interpolation's noise can make it far too light.", "Coordinates of k are in the reciprocal axes of the conventional cell.", "The remaining notes are on the crystal's structure and ground state.", "In our tests on compounds of Rh, Ir, Pd, Pt or Au with oxygen or a halogen, the gap in r²SCAN was typically 30 to 50% narrower than HSE06's, which may itself be too wide."], "caution": "Some of these results are doubtful; see the notes after them.", "values": {"electron_mass_mₑ": 4.2, "electron_masses_by_direction_mₑ": {"at 12° from [10−1]": 2.5, "along b": 5.0, "at 9° from [101]": 8.1}, "electron_density_of_states_mass_mₑ": 6.0, "effective_density_of_conduction_states_at_300_K_per_cm3": 3.7e+20, "conduction_bottom_at": "near k = (0.05, 0, −0.18)", "distance_to_the_next_conduction_band_eV": 0.0, "hole_mass_mₑ": "over 50", "hole_masses_by_direction_mₑ": {"at 6° from [10−1]": 46, "along b": "over 50", "at 16° from [101]": "over 50"}, "hole_density_of_states_mass_mₑ": 19, "effective_density_of_valence_states_at_300_K_per_cm3": 2.1e+21, "valence_top_at": "near k = (0.26, 0, −0.36)", "distance_to_the_next_valence_band_eV": 0.24}, "structure": {"cell": {"a": 10.86, "b": 10.07, "c": 7.379, "beta": 96.14}, "sites": [["Ba", "2a", 0, 0, 0], ["Ba", "2b", 0, 0.1735, 0.5], ["Ba", "4c", 0.1676, 0.6678, 0.8385], ["Ba", "4c", 0.1832, 0.5173, 0.3466], ["Pd", "2a", 0, 0.3973, 0], ["Pd", "4c", 0.0958, 0.8396, 0.4033], ["Pd", "4c", 0.2083, 0.3294, 0.7906], ["O", "2b", 0, 0.6873, 0.5], ["O", "4c", 0.0387, 0.4044, 0.7351], ["O", "4c", 0.0759, 0.9127, 0.6521], ["O", "4c", 0.1124, 0.7603, 0.1582], ["O", "4c", 0.143, 0.1575, 0.8528], ["O", "4c", 0.1885, 0.3982, 0.0373], ["O", "4c", 0.1878, 0.9936, 0.3039], ["O", "4c", 0.2332, 0.2674, 0.5305]], "relaxed_in": "r²SCAN", "starting_structure": "a guess, made by putting other elements into another crystal's structure, and relaxing or resizing it with learned potentials"}, "ground_state": {"method": "r²SCAN", "program": "dft", "energy_above_hull_meV_per_atom": 2, "magnetic_order": "none"}, "notes_on_the_results": {"notes": ["Holes, whose edge lies at a point near k = (0.26, 0, −0.36): 45.6 mₑ at 6° from [10−1], 86 along b and 88 at 16° from [101], with a harmonic mean of 67. Their density-of-states mass, with all bands and valleys, is 19.3 mₑ. At the edge's own wavevector, the next band lies 0.33 eV lower. Among the states within 0.1 eV of the edge, that vertical distance falls to about 0.24 eV.", "HSE06 puts the valence top at zone-boundary point k = (0.5, 0.5, −0.5), so the holes' masses may differ from these.", "The gap of these bands, 1.43 eV, is well under HSE06's with spin–orbit coupling, 2.71, so their edges may be other states than the real ones, or have other shapes.", "The remaining notes are on the crystal's structure and ground state.", "Learned potentials relaxed some other structures of this formula and put them higher, and DFT didn't calculate them, so one may still be lower."], "on_the_method": {"known_error": "We have no test on bands as narrow as its electrons' and holes', whose masses depend strongly on the functional, and whose real carriers often hop as small polarons."}}, "run_times": {"this_property": ["r²SCAN single point with band energies, 5 runs (26 atoms, 24 k-points): from 20 s (bands at 44 k-points) to 1.9 min (bands at 320 k-points) on 16 vCPUs (AMD EPYC), summing to 6.8 min.", "r²SCAN single point with band energies (26 atoms, 24 k-points, bands at 2 k-points): 22 s on 4 vCPUs (AMD EPYC).", "BoltzTraP2, band interpolation and Boltzmann transport (26 atoms, 9 bands, 553 irreducible k-points): 5 s on 4 vCPUs (AMD EPYC).", "Together these used 1.8 vCPU-hours."]}}